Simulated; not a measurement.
{"solid": "HfI3", "about": "A crystal that was calculated as a possible film or rival in conductors' atomic layer deposition. It may be unstable, or no solid at these temperatures. It was relaxed from 2 structures of databases, of which the lowest goes on, with no shaking. At least one start is another compound's, with an element replaced. No other forms were searched, so this needn't be the lowest or the usual one.", "method": "Plane-wave PAW DFT, with no Hubbard U or spin–orbit coupling. rev-vdW-DF2 made the structures, and the other functionals are single points on those. Each energy had a search for lower electronic states, and is extrapolated to no smearing. optB88-vdW is close kin to rev-vdW-DF2, so their agreement shows little, and RPBE has no dispersion, which leaves layered and molecular crystals strained or unbound. Every functional's thermal terms come from rev-vdW-DF2's harmonic phonons (by phonopy), at a fixed volume, with no electronic, magnetic or configurational entropy. Melting, sublimation and other changes of phase are ignored.", "lab_check": "This sort of solid hasn't been checked against measurements here.", "formation_in_eV_an_atom": {"from": "solid Hf and I₂ as an ideal gas at 1 bar", "static_energy": {"rev-vdW-DF2": -1.163, "r²SCAN+rVV10": -1.303, "optB88-vdW": -1.234, "RPBE": -0.862}, "agreement_on_that": "The methods agree on the sign, and range over 0.44 eV an atom, or 39% of their mean.", "enthalpy_at_298_K": {"rev-vdW-DF2": -1.148, "r²SCAN+rVV10": -1.288, "optB88-vdW": -1.219, "RPBE": -0.847}, "free_energy_at_200_°C": {"rev-vdW-DF2": -0.864, "r²SCAN+rVV10": -1.003, "optB88-vdW": -0.934, "RPBE": -0.563}, "free_energy_at_300_°C": {"rev-vdW-DF2": -0.806, "r²SCAN+rVV10": -0.945, "optB88-vdW": -0.876, "RPBE": -0.505}, "free_energy_at_400_°C": {"rev-vdW-DF2": -0.748, "r²SCAN+rVV10": -0.888, "optB88-vdW": -0.819, "RPBE": -0.448}}, "in_rev-vdW-DF2": {"space_group": "P6_3/mcm (193)", "volume_in_Å³_an_atom": 37.89, "shortest_distances_in_Å": {"Hf–Hf": 3.228, "Hf–I": 2.893}, "structure": {"cell": {"a_Å": 7.363, "b_Å": 7.363, "c_Å": 6.455, "alpha": 90.0, "beta": 90.0, "gamma": 120.0}, "fractional_positions": "Hf 0.0000 0.0000 0.0000; Hf 0.0000 0.0000 0.5000; I 0.3261 0.0000 0.2500; I 0.6739 0.0000 0.7500; I 0.0000 0.3261 0.2500; I 0.3261 0.3261 0.7500; I 0.0000 0.6739 0.7500; I 0.6739 0.6739 0.2500"}, "other_forms": [{"space_group": "Cmcm (63)", "higher_by_eV_an_atom": 0.001}], "phonons": {"atoms_in_the_supercell": 24, "highest_in_cm⁻¹_with_no_LO–TO_splitting": 167, "zero_point_energy_in_eV_an_atom": 0.016, "entropy_at_298_K_in_J/K_a_mole_of_formula_units": 201.3}}, "Kohn–Sham_gap_in_eV_on_the_k-mesh,_which_can_miss_the_band_edges_or_a_crossing": {"rev-vdW-DF2": 0.08, "r²SCAN+rVV10": 0.33, "optB88-vdW": 0.11, "RPBE": 0.15}, "doubts": ["Some of these results are doubtful; see the notes after them."], "notes_on_the_results": {"doubts": ["0.8% of its modes are imaginary, down to 26i cm⁻¹, so either this structure would distort or the supercell or its k-mesh is too small. They count as 50 cm⁻¹, which makes its entropy doubtful."]}, "run_times": ["rev-vdW-DF2 relaxation of a crystal, 2 runs (8 to 16 atoms): 8 to 22 s each on 16 vCPUs (AMD EPYC).", "rev-vdW-DF2 single point, with a search for lower electronic states, 2 runs (8 to 16 atoms): 37 to 78 s each on 16 vCPUs (AMD EPYC, Intel Xeon).", "r²SCAN+rVV10 single point, with a search for lower electronic states (8 atoms): 42 s on 16 vCPUs (AMD EPYC).", "optB88-vdW single point, with a search for lower electronic states (8 atoms): 20 s on 16 vCPUs (AMD EPYC).", "RPBE single point, with a search for lower electronic states (8 atoms): 15 s on 16 vCPUs (AMD EPYC).", "rev-vdW-DF2 forces for phonopy's finite displacements, in the DFT code (24 atoms): 68 s on 16 vCPUs (AMD EPYC)."]}